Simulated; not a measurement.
{"material": "Fm-3m Rh(110) on F-43m AlP(110)", "family": "metals on semiconductors and insulators", "design": {"substrate": "AlP", "film": "Rh", "fit": 1}, "method": "One abrupt interface between two stoichiometric slabs in vacuum, at 0 K, with the film strained to the substrate. Indices are on the axes of each space group's standard setting. Each crystal was relaxed beforehand in r²SCAN+rVV10 in VASP. The learned potential PET-MAD ranked its faces and endings, and with D3 chose the arrangement, and but for magnetic metals and some other magnets set the film's thinning and inner displacements and each slab's far face, which DFT holds as they are. r²SCAN+rVV10 in our DFT code (PAW, 480 eV, dipole correction) relaxed up to 6 Å on each side of the interface, and the same atoms of each slab alone, for up to three pairs of endings. The values are those of the pair with the highest work of separation less the cost of its two cuts, which is the potential's less what the bare slabs gain in DFT. Band edges are those of the unstrained bulk crystals in HSE06, plus any spin–orbit shift from r²SCAN in VASP, lined up by the atoms' potentials in each slab's middle, and followed to the interface along any field there.", "check_against_measurements": {"summary": "The barriers were compared with published measurements on 249 pairs, whatever face was measured and with a pair's two barriers related by its measured gap, and were 0.45 eV off for electrons and 0.53 for holes (root mean square), with the largest misses on wide gaps. Their differences between two substrates under one metal beat predicting none, though for electrons only narrowly without the gaps of over 5 eV, but those between two metals on one substrate didn't: they were 0.44 eV off against 0.38, though 70% of those measured at 0.2 eV or more had the right sign. The works were compared with those of 62 pairs, mostly from liquid drops on ceramics or glass and then raised by 28% (the median by which the solid metals' calculated surface energies exceed their liquids' measured surface tensions), and were 0.76 J/m² too high on average, most of all on nitrides, SiC and diamond, and their differences were worse than predicting none (1.04 against 0.54 J/m²). The dipole is unchecked. Where two metals' barriers were calculated to differ by 0.65 eV or more, the measured difference was typically a third of that, so a ranking of metals is the calculation's, and may not hold in real contacts. The 25 electron barriers that were calculated at 0.6 eV or less, with 1.5 eV or more for holes, were 0.5 eV too low on average. About a fifth of the library was added after this comparison: most of its magnets, ordered alloys and semimetals, every crystal of over 24 atoms, and those with Pr, Nd or a noble gas. Eleven electron barriers with those metals, seven of them Cr's, were then 0.77 eV off, or 0.43 without Cr on BN, which was 2.2 eV too low. Three more were stopped unfinished.", "properties": {"electron barrier": {"bar": "missed, with an error in a change of substrate of 0.63 eV, against a bar of 0.40 and 1.31 for predicting no change", "least_change_taken_as_resolved": "0.65 eV"}, "hole barrier": {"bar": "missed, with an error in a change of substrate of 0.80 eV, against a bar of 0.40 and 1.71 for predicting no change", "least_change_taken_as_resolved": "0.8 eV"}}, "failed": {"a barrier's change between two metals on one substrate": "an error of 0.44 eV, against a bar of 0.40 and 0.38 for predicting no change", "work of separation": "an error in a change of 1.04 J/m², against a bar of 0.45 and 0.54 for predicting no change"}}, "warnings": ["Nothing tests whether the two crystals would react, or whether this interface could be grown. Other faces, endings or oxygen contents can give very different values."], "caution": "Some of these results are doubtful; see the notes after them.", "substrate": {"formula": "AlP", "space_group": "F-43m", "lattice_lengths_A": [5.464, 5.464, 5.464], "face": "(110)", "cells_in_the_ending": 1, "outer_planes_before_relaxing": "AlP, AlP at 1.9 Å", "hse06_gap_eV": 2.27, "r2scan_rvv10_gap_without_spin_orbit_coupling_eV": 1.86, "spin_orbit_coupling_included": false, "bare_ionisation_energy_eV": 6.28, "bare_electron_affinity_eV": 4.02}, "film": {"formula": "Rh", "space_group": "Fm-3m", "lattice_lengths_A": [3.795, 3.795, 3.795], "face": "(110)", "cells_in_the_ending": 1, "outer_planes_before_relaxing": "Rh, Rh at 1.3 Å, Rh at 2.7 Å", "note": "The lattice lengths are the unstrained crystal's, and the bare levels the strained film's.", "bare_work_function_eV": 4.52}, "fit": "2 cells of Rh(110) on 1 of AlP(110), with [001] along [1-10], in 21.1 Å² and 38 atoms; the film is strained by +1.8% and +1.8% in the plane and −0.8% along its normal", "values": {"electron_barrier_eV": 0.82, "hole_barrier_eV": 1.44, "work_of_separation_J_per_m2": 3.59, "shortest_distance_across_A": 2.15, "interface_dipole_eV": -0.32}, "standard_errors": {}, "definitions": {"electron_barrier_eV": "The substrate's conduction edge less the Fermi level.", "hole_barrier_eV": "The Fermi level less the substrate's valence edge.", "work_of_separation_J_per_m2": "The energy to part the interface into two relaxed slabs, with the film still strained.", "shortest_distance_across_A": "The shortest distance between an atom of the substrate and one of the film.", "interface_dipole_eV": "How far joining raises the film's levels against the substrate's, from where a common vacuum level puts them."}, "search": ["the learned potential PET-MAD, with D3's dispersion, relaxed 32 placings, and has a work of separation of 3.45 J/m² for this one", "AlP ends, before relaxing and in one cell of its face, in AlP, AlP at 1.9 Å"], "other_endings": [], "bonding": "shortest distance across 2.15 Å (Rh–P, the film's atom first); contacts within 1.17 times their covalent radii and 0.7 Å of both atoms' shortest: Rh–P 9.5 per nm² at 2.15–2.17 Å, Rh–Al 23.7 per nm² at 2.55–2.69 Å", "structure": {"cell_A": [[3.863, 0.0, 0.0], [0.0, 5.464, 0.0], [0.0, 0.0, 43.2]], "symbols": "Al P Al P Al P Al P Al P Al P Al P Al P Al P Al P Rh Rh Rh Rh Rh Rh Rh Rh Rh Rh Rh Rh Rh Rh Rh Rh Rh Rh", "substrate_atoms": 20, "positions_from_the_learned_potential_A": [[1.93, 2.33, 7.35], [3.86, 1.22, 6.74], [3.86, 0.0, 8.76], [1.93, 4.1, 8.86], [1.93, 2.72, 10.79], [0.0, 1.34, 10.76], [0.0, 0.0, 12.7], [1.93, 4.1, 12.7], [1.93, 2.73, 14.63], [0.0, 1.37, 14.63], [0.0, 0.0, 16.57], [1.93, 4.1, 16.57], [1.93, 2.73, 18.5], [0.0, 1.37, 18.5], [3.86, 0.0, 20.44], [1.93, 4.13, 20.39], [1.93, 2.7, 22.23], [3.86, 1.34, 22.39], [3.86, 0.95, 24.77], [1.93, 3.77, 24.31], [1.93, 5.14, 36.46], [3.86, 1.05, 35.29], [1.93, 2.42, 33.94], [3.85, 1.05, 32.58], [1.92, 5.15, 31.29], [3.85, 1.05, 29.97], [1.92, 5.13, 28.59], [3.86, 1.05, 27.33], [1.93, 5.19, 25.91], [1.93, 2.41, 36.46], [3.86, 3.78, 35.29], [1.93, 5.15, 33.94], [3.85, 3.78, 32.58], [1.92, 2.42, 31.29], [3.85, 3.78, 29.96], [1.92, 2.42, 28.6], [3.86, 3.77, 27.34], [1.93, 2.35, 25.93]], "relaxed_positions_A": [[1.93, 2.33, 7.35], [3.86, 1.22, 6.74], [3.86, 0.0, 8.76], [1.93, 4.1, 8.86], [1.93, 2.72, 10.79], [0.0, 1.34, 10.76], [0.0, 0.0, 12.7], [1.93, 4.1, 12.7], [1.93, 2.73, 14.63], [0.0, 1.37, 14.63], [0.0, 0.0, 16.57], [1.93, 4.1, 16.57], [1.93, 2.73, 18.5], [0.0, 1.37, 18.5], [3.86, 0.01, 20.45], [1.93, 4.12, 20.39], [1.93, 2.7, 22.24], [3.86, 1.34, 22.41], [3.86, 0.94, 24.81], [1.93, 3.78, 24.34], [1.93, 5.14, 36.5], [3.86, 1.05, 35.33], [1.93, 2.42, 33.97], [3.86, 1.05, 32.61], [1.93, 5.15, 31.33], [3.86, 1.05, 30.01], [1.93, 5.14, 28.64], [3.86, 1.06, 27.35], [1.93, 5.18, 25.97], [1.93, 2.41, 36.5], [3.86, 3.78, 35.33], [1.93, 5.15, 33.97], [3.86, 3.78, 32.61], [1.93, 2.42, 31.33], [3.86, 3.78, 30.0], [1.93, 2.42, 28.66], [3.86, 3.78, 27.37], [1.93, 2.38, 26.0]], "largest_force_eV_per_A": 0.013}, "notes_on_the_results": {"known_limit": "The crystals have begun to react or mix, which the values include, where atoms have lost at least half of their shortest bonds to their own crystal and are bonded to the other: 1 Al of AlP (from P to Rh) and 1 P of AlP (from Al to Rh). Against measurements of liquid metals on crystals with a gap, this method's works of separation did worse than predicting no change. They are those of ideal, clean faces, and can be many times the measured ones, above all on diamond, SiC and nitrides. Our DFT code often warns that a k-mesh, which is shifted off Γ, lacks the crystal's symmetry. For 107 bulk crystals with that warning, the HSE06 gaps were within 0.1 eV of VASP's. Its effect on the slabs is untested."}, "run_times": ["structure search with the learned potential PET-MAD and D3 (38 atoms): 93 s on 16 vCPUs (AMD EPYC).", "r²SCAN+rVV10 potentials and edges of a bulk crystal in our DFT code (2 atoms): 12 s on 16 vCPUs (AMD EPYC).", "HSE06 band edges of a bulk crystal in our DFT code (2 atoms): 4 s on 16 vCPUs (AMD EPYC).", "r²SCAN+rVV10 relaxation of a slab in our DFT code, 3 runs (18 to 38 atoms): 23 to 86 s each on 16 vCPUs (AMD EPYC, Intel Xeon).", "r²SCAN+rVV10 single point of a slab in our DFT code, 3 runs (18 to 38 atoms): 21 to 62 s each on 16 vCPUs (Intel Xeon)."]}